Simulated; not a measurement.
{"material": "P6₃/mmc Mo₂GaC(10-10) on P6₃/mmc ScAl₃C₃(0001)", "family": "metals on semiconductors and insulators", "design": {"substrate": "ScAl3C3", "film": "Mo2GaC", "fit": 1}, "method": "One abrupt interface between two stoichiometric slabs in vacuum, at 0 K, with the film strained to the substrate. Indices are on the axes of each space group's standard setting. Each crystal was relaxed beforehand in r²SCAN+rVV10 in VASP. The learned potential PET-MAD ranked its faces and endings, and with D3 chose the arrangement, and but for magnetic metals and some other magnets set the film's thinning and inner displacements and each slab's far face, which DFT holds as they are. r²SCAN+rVV10 in our DFT code (PAW, 480 eV, dipole correction) relaxed up to 6 Å on each side of the interface, and the same atoms of each slab alone, for up to three pairs of endings. The values are those of the pair with the highest work of separation less the cost of its two cuts, which is the potential's less what the bare slabs gain in DFT. Band edges are those of the unstrained bulk crystals in HSE06, plus any spin–orbit shift from r²SCAN in VASP, lined up by the atoms' potentials in each slab's middle, and followed to the interface along any field there.", "check_against_measurements": {"summary": "The barriers were compared with published measurements on 249 pairs, whatever face was measured and with a pair's two barriers related by its measured gap, and were 0.45 eV off for electrons and 0.53 for holes (root mean square), with the largest misses on wide gaps. Their differences between two substrates under one metal beat predicting none, though for electrons only narrowly without the gaps of over 5 eV, but those between two metals on one substrate didn't: they were 0.44 eV off against 0.38, though 70% of those measured at 0.2 eV or more had the right sign. The works were compared with those of 62 pairs, mostly from liquid drops on ceramics or glass and then raised by 28% (the median by which the solid metals' calculated surface energies exceed their liquids' measured surface tensions), and were 0.76 J/m² too high on average, most of all on nitrides, SiC and diamond, and their differences were worse than predicting none (1.04 against 0.54 J/m²). The dipole is unchecked. Where two metals' barriers were calculated to differ by 0.65 eV or more, the measured difference was typically a third of that, so a ranking of metals is the calculation's, and may not hold in real contacts. The 25 electron barriers that were calculated at 0.6 eV or less, with 1.5 eV or more for holes, were 0.5 eV too low on average. About a fifth of the library was added after this comparison: most of its magnets, ordered alloys and semimetals, every crystal of over 24 atoms, and those with Pr, Nd or a noble gas. Eleven electron barriers with those metals, seven of them Cr's, were then 0.77 eV off, or 0.43 without Cr on BN, which was 2.2 eV too low. Three more were stopped unfinished.", "properties": {"electron barrier": {"bar": "missed, with an error in a change of substrate of 0.63 eV, against a bar of 0.40 and 1.31 for predicting no change", "least_change_taken_as_resolved": "0.65 eV"}, "hole barrier": {"bar": "missed, with an error in a change of substrate of 0.80 eV, against a bar of 0.40 and 1.71 for predicting no change", "least_change_taken_as_resolved": "0.8 eV"}}, "failed": {"a barrier's change between two metals on one substrate": "an error of 0.44 eV, against a bar of 0.40 and 0.38 for predicting no change", "work of separation": "an error in a change of 1.04 J/m², against a bar of 0.45 and 0.54 for predicting no change"}}, "known_limit": "Against measurements of liquid metals on crystals with a gap, this method's works of separation did worse than predicting no change. They are those of ideal, clean faces, and can be many times the measured ones, above all on diamond, SiC and nitrides.", "warnings": ["Nothing tests how far the two crystals would react in time, or whether this interface could be grown. Other faces, endings or oxygen contents can give very different values."], "caution": "Some of these results are doubtful; see the notes after them.", "substrate": {"formula": "ScAl3C3", "space_group": "P6_3/mmc", "lattice_lengths_A": [3.342, 3.342, 16.691], "face": "(0001)", "cells_in_the_ending": 2, "outer_planes_before_relaxing": "Sc, C₂ at 1.5 Å, Al₂ at 2.2 Å", "on_the_relaxed_bare_face": "each element's outermost atom lies at a depth of 0.0 Å for Sc, 1.0 Å for C and 1.7 Å for Al", "hse06_gap_eV": 0.73, "r2scan_rvv10_gap_without_spin_orbit_coupling_eV": 0.26, "spin_orbit_coupling_included": false, "bare_ionisation_energy_eV": 2.16, "bare_electron_affinity_eV": 1.43}, "film": {"formula": "Mo2GaC", "space_group": "P6_3/mmc", "lattice_lengths_A": [3.046, 3.046, 13.104], "face": "(10-10)", "cells_in_the_ending": 1, "outer_planes_before_relaxing": "Ga, Mo₂ at 0.9 Å, C₂ at 1.8 Å, Mo₂Ga at 2.6 Å", "on_the_relaxed_bare_face": "each element's outermost atom lies at a depth of 0.0 Å for Ga, 1.0 Å for Mo and 1.5 Å for C", "note": "The lattice lengths are the unstrained crystal's, and the bare levels the strained film's.", "bare_work_function_eV": 4.32}, "fit": "2 cells of Mo₂GaC(10-10) on 8 of ScAl₃C₃(0001), with [1-210] along [01-10], in 77.4 Å² and 248 atoms; the film is strained by +2.0% and −5.0% in the plane and +0.8% along its normal", "values": {"electron_barrier_eV": 0.81, "hole_barrier_eV": -0.08, "work_of_separation_J_per_m2": 1.16, "shortest_distance_across_A": 2.04, "interface_dipole_eV": 2.08}, "standard_errors": {"electron_barrier_eV": 0.2, "hole_barrier_eV": 0.2, "interface_dipole_eV": 0.2}, "definitions": {"electron_barrier_eV": "The substrate's conduction edge less the Fermi level.", "hole_barrier_eV": "The Fermi level less the substrate's valence edge.", "work_of_separation_J_per_m2": "The energy to part the interface into two relaxed slabs, with the film still strained.", "shortest_distance_across_A": "The shortest distance between an atom of the substrate and one of the film.", "interface_dipole_eV": "How far joining raises the film's levels against the substrate's, from where a common vacuum level puts them.", "standard_errors": "Rough allowances for tied endings, a field in a slab, charge in r²SCAN's bands or a semimetal's gap on the k-mesh. They aren't statistical, and leave out the method's own error."}, "search": ["the learned potential PET-MAD, with D3's dispersion, relaxed 32 placings, and has a work of separation of 1.50 J/m² for this one", "ScAl₃C₃(0001) is made neutral by a partly filled outer plane, and ends, before relaxing and in 2 cells of its face, in Sc, C₂ at 1.5 Å, Al₂ at 2.2 Å", "Mo₂GaC ends, before relaxing and in one cell of its face, in Ga, Mo₂ at 0.9 Å, C₂ at 1.8 Å, Mo₂Ga at 2.6 Å"], "other_endings": [], "bonding": "shortest distance across 2.04 Å (Ga–C, the film's atom first); contacts within 1.17 times their covalent radii and 0.7 Å of both atoms' shortest: Ga–C 1.3 per nm² at 2.04 Å, C–Sc 2.6 per nm² at 2.42 Å, Ga–Al 1.3 per nm² at 2.61 Å, Ga–Sc 2.6 per nm² at 2.62–2.70 Å, Mo–C 2.6 per nm² at 2.66 Å, Mo–Sc 10.3 per nm² at 2.86–3.14 Å", "structure": {"cell_A": [[-5.014, -2.895, 0.0], [6.685, -11.579, 0.0], [0.0, 0.0, 53.76]], "symbols": "Sc C C Al Al Al C Al C Al Al C C Sc Sc C C Al Al Al C Al C Al Al C C Sc Sc C C Al Al Al C Al C Al Al C C Sc Sc C C Al Al Al C Al C Al Al C C Sc Sc C C Al Al Al C Al C Al Al C C Sc Sc C C Al Al Al C Al C Al Al C C Sc Sc C C Al Al Al C Al C Al Al C C Sc Sc C C Al Al Al C Al C Al Al C C Sc Sc C C Al Al Al C Al C Al Al C C Sc Sc C C Al Al Al C Al C Al Al C C Sc Sc C C Al Al Al C Al C Al Al C C Sc Sc C C Al Al Al C Al C Al Al C C Sc Ga Mo Mo C C Mo Mo Ga Mo Mo Ga C C Mo Mo Ga Mo Mo Ga C C Mo Mo Ga Mo Mo Ga C C Mo Mo Ga Mo Mo Ga C C Mo Mo Ga Ga Mo Mo C C Mo Mo Ga Mo Mo Ga C C Mo Mo Ga Mo Mo Ga C C Mo Mo Ga Mo Mo Ga C C Mo Mo Ga Mo Mo Ga C C Mo Mo Ga", "substrate_atoms": 168, "positions_from_the_learned_potential_A": [[0.12, -11.51, 7.31], [3.44, -7.67, 8.36], [1.58, -10.66, 8.56], [1.57, -6.81, 8.96], [0.09, -9.59, 9.21], [3.33, -7.73, 11.08], [1.67, -6.76, 11.08], [1.67, -10.61, 11.12], [-0.01, -9.65, 11.17], [1.67, -6.75, 13.14], [0.0, -9.65, 13.14], [3.34, -7.72, 13.85], [1.67, -10.61, 13.85], [0.0, -11.58, 15.31], [1.67, -8.68, 15.31], [1.67, -6.75, 16.76], [0.0, -9.65, 16.76], [3.34, -7.72, 17.47], [1.67, -10.61, 17.47], [1.67, -6.75, 19.48], [3.34, -7.72, 19.48], [0.0, -9.65, 19.48], [1.67, -10.61, 19.48], [3.34, -7.72, 21.49], [1.67, -10.61, 21.49], [1.67, -6.75, 22.2], [0.0, -9.65, 22.2], [0.0, -11.58, 23.65], [1.67, -8.68, 23.65], [3.34, -7.72, 25.11], [1.67, -10.61, 25.11], [1.67, -6.75, 25.82], [0.0, -9.65, 25.82], [3.34, -7.71, 27.99], [1.65, -6.74, 27.79], [1.65, -10.6, 27.72], [0.01, -9.64, 27.86], [1.72, -6.59, 29.77], [-0.08, -9.68, 30.0], [3.24, -7.74, 30.23], [1.68, -10.55, 30.73], [1.77, -8.44, 31.65], [-1.55, -8.61, 7.31], [1.76, -4.77, 8.36], [-0.09, -7.77, 8.56], [-0.1, -3.92, 8.96], [-1.58, -6.7, 9.21], [1.66, -4.83, 11.08], [0.0, -3.86, 11.08], [0.0, -7.72, 11.12], [-1.68, -6.76, 11.17], [0.0, -3.86, 13.14], [-1.67, -6.75, 13.14], [1.67, -4.82, 13.85], [0.0, -7.72, 13.85], [3.34, -5.79, 15.31], [0.0, -5.79, 15.31], [0.0, -3.86, 16.76], [-1.67, -6.75, 16.76], [1.67, -4.82, 17.47], [0.0, -7.72, 17.47], [0.0, -3.86, 19.48], [1.67, -4.82, 19.48], [-1.67, -6.75, 19.48], [0.0, -7.72, 19.48], [1.67, -4.82, 21.49], [0.0, -7.72, 21.49], [0.0, -3.86, 22.2], [-1.67, -6.75, 22.2], [3.34, -5.79, 23.65], [0.0, -5.79, 23.65], [1.67, -4.82, 25.11], [0.0, -7.72, 25.11], [0.0, -3.86, 25.82], [-1.67, -6.75, 25.82], [1.68, -4.82, 27.68], [0.0, -3.88, 27.79], [-0.02, -7.71, 28.05], [-1.69, -6.77, 27.87], [0.17, -3.9, 29.77], [-1.81, -6.84, 30.02], [1.59, -4.88, 30.65], [0.05, -7.64, 30.48], [0.01, -5.78, 31.8], [-3.22, -5.72, 7.31], [0.09, -1.88, 8.36], [-1.76, -4.87, 8.56], [-1.77, -1.02, 8.96], [-3.25, -3.8, 9.21], [-0.01, -1.94, 11.08], [-1.67, -0.97, 11.08], [-1.67, -4.82, 11.12], [-3.35, -3.87, 11.17], [-1.67, -0.96, 13.14], [-3.34, -3.86, 13.14], [0.0, -1.93, 13.85], [-1.67, -4.82, 13.85], [1.67, -2.89, 15.31], [-1.67, -2.89, 15.31], [-1.67, -0.96, 16.76], [-3.34, -3.86, 16.76], [0.0, -1.93, 17.47], [-1.67, -4.82, 17.47], [-1.67, -0.96, 19.48], [0.0, -1.93, 19.48], [-3.34, -3.86, 19.48], [-1.67, -4.82, 19.48], [0.0, -1.93, 21.49], [-1.67, -4.82, 21.49], [-1.67, -0.96, 22.2], [-3.34, -3.86, 22.2], [1.67, -2.89, 23.65], [-1.67, -2.89, 23.65], [0.0, -1.93, 25.11], [-1.67, -4.82, 25.11], [-1.67, -0.96, 25.82], [-3.34, -3.86, 25.82], [0.01, -1.94, 27.99], [4.99, -12.55, 27.8], [-1.67, -4.84, 28.05], [-3.33, -3.86, 27.86], [-1.61, -0.96, 29.78], [-3.41, -3.91, 30.0], [-0.07, -2.01, 30.24], [-1.58, -4.81, 30.47], [-1.42, -2.93, 31.65], [1.79, -14.4, 7.31], [5.11, -10.56, 8.36], [3.25, -13.56, 8.56], [3.25, -9.71, 8.96], [1.77, -12.49, 9.21], [5.0, -10.62, 11.08], [3.34, -9.65, 11.08], [-3.34, -1.93, 11.12], [1.66, -12.55, 11.17], [3.34, -9.65, 13.14], [1.67, -12.54, 13.14], [5.01, -10.61, 13.85], [3.34, -13.51, 13.85], [0.0, 0.0, 15.31], [3.34, -11.58, 15.31], [3.34, -9.65, 16.76], [1.67, -12.54, 16.76], [5.01, -10.61, 17.47], [3.34, -13.51, 17.47], [3.34, -9.65, 19.48], [5.01, -10.61, 19.48], [1.67, -12.54, 19.48], [3.34, -13.51, 19.48], [5.01, -10.61, 21.49], [3.34, -13.51, 21.49], [3.34, -9.65, 22.2], [1.67, -12.54, 22.2], [0.0, 0.0, 23.65], [3.34, -11.58, 23.65], [5.01, -10.61, 25.11], [3.34, -13.51, 25.11], [3.34, -9.65, 25.82], [1.67, -12.54, 25.82], [5.02, -10.61, 27.87], [3.33, -9.67, 27.8], [-3.34, -1.96, 27.72], [1.69, -12.53, 27.84], [3.38, -9.6, 29.78], [1.66, -12.55, 29.84], [4.99, -10.63, 30.31], [-3.29, -1.95, 30.72], [3.42, -11.53, 31.69], [-0.01, -5.8, 46.45], [2.26, -6.83, 45.43], [0.23, -3.32, 45.43], [-1.72, -2.84, 44.97], [1.69, -8.76, 44.97], [3.47, -8.94, 43.9], [-0.98, -1.22, 43.91], [1.24, -5.08, 43.77], [3.57, -6.22, 43.01], [1.42, -2.49, 43.01], [5.84, -10.14, 43.37], [-0.49, -2.09, 42.17], [2.97, -8.07, 42.17], [2.3, -9.81, 41.17], [-2.32, -1.8, 41.17], [-0.01, -5.8, 41.3], [2.31, -6.91, 40.43], [0.18, -3.25, 40.43], [4.58, -10.87, 40.33], [-1.69, -2.91, 39.49], [1.66, -8.7, 39.5], [3.52, -9.04, 38.56], [-1.04, -1.12, 38.56], [1.24, -5.08, 38.67], [3.53, -6.14, 37.81], [1.46, -2.56, 37.81], [0.92, -12.98, 38.01], [-0.37, -2.32, 36.79], [2.82, -7.85, 36.8], [2.22, -9.7, 35.97], [-2.27, -1.92, 35.96], [0.02, -5.78, 35.31], [2.4, -7.01, 35.0], [0.15, -3.11, 35.0], [4.59, -10.87, 36.15], [-4.14, -4.35, 33.99], [-0.82, -10.1, 33.99], [3.75, -9.2, 33.71], [-1.07, -0.85, 33.7], [5.73, -10.21, 32.18], [2.49, -4.35, 46.45], [-0.25, -8.28, 45.43], [-2.28, -4.77, 45.43], [0.79, -1.4, 44.97], [4.2, -7.31, 44.97], [0.96, -10.38, 43.9], [-3.49, -2.67, 43.91], [-1.27, -6.53, 43.77], [1.07, -7.67, 43.01], [-1.09, -3.94, 43.01], [3.33, -11.59, 43.37], [-2.99, -3.54, 42.17], [0.46, -9.51, 42.17], [4.8, -8.36, 41.17], [0.18, -0.36, 41.17], [2.49, -4.36, 41.3], [-0.2, -8.36, 40.43], [-2.33, -4.7, 40.43], [2.08, -12.32, 40.33], [0.82, -1.46, 39.49], [4.17, -7.25, 39.5], [1.01, -10.48, 38.56], [-3.54, -2.57, 38.56], [-1.27, -6.53, 38.67], [1.02, -7.58, 37.83], [-1.04, -4.02, 37.83], [3.15, -11.7, 37.87], [-2.82, -3.79, 36.78], [0.32, -9.24, 36.78], [-0.27, -11.11, 36.04], [-4.74, -3.37, 36.03], [-2.49, -7.23, 35.48], [-0.12, -8.45, 34.96], [-2.36, -4.57, 34.97], [1.21, -12.82, 34.73], [-1.65, -2.85, 34.0], [1.72, -8.7, 34.0], [1.09, -10.61, 33.38], [-3.63, -2.45, 33.38], [3.24, -11.64, 34.36]], "relaxed_positions_A": [[0.12, -11.51, 7.31], [3.44, -7.67, 8.36], [1.58, -10.66, 8.56], [1.57, -6.81, 8.96], [0.09, -9.59, 9.21], [3.33, -7.73, 11.08], [1.67, -6.76, 11.08], [1.67, -10.61, 11.12], [-0.01, -9.65, 11.17], [1.67, -6.75, 13.14], [0.0, -9.65, 13.14], [3.34, -7.72, 13.85], [1.67, -10.61, 13.85], [0.0, -11.58, 15.31], [1.67, -8.68, 15.31], [1.67, -6.75, 16.76], [0.0, -9.65, 16.76], [3.34, -7.72, 17.47], [1.67, -10.61, 17.47], [1.67, -6.75, 19.48], [3.34, -7.72, 19.48], [0.0, -9.65, 19.48], [1.67, -10.61, 19.48], [3.34, -7.72, 21.49], [1.67, -10.61, 21.49], [1.67, -6.75, 22.2], [0.0, -9.65, 22.2], [0.0, -11.58, 23.65], [1.67, -8.68, 23.65], [3.34, -7.72, 25.11], [1.67, -10.61, 25.11], [1.67, -6.75, 25.82], [0.0, -9.65, 25.82], [3.34, -7.7, 27.99], [1.66, -6.74, 27.78], [1.66, -10.6, 27.71], [0.02, -9.64, 27.87], [1.72, -6.6, 29.77], [-0.08, -9.66, 30.02], [3.25, -7.73, 30.26], [1.65, -10.54, 30.79], [1.78, -8.41, 31.7], [-1.55, -8.61, 7.31], [1.76, -4.77, 8.36], [-0.09, -7.77, 8.56], [-0.1, -3.92, 8.96], [-1.58, -6.7, 9.21], [1.66, -4.83, 11.08], [0.0, -3.86, 11.08], [0.0, -7.72, 11.12], [-1.68, -6.76, 11.17], [0.0, -3.86, 13.14], [-1.67, -6.75, 13.14], [1.67, -4.82, 13.85], [0.0, -7.72, 13.85], [3.34, -5.79, 15.31], [0.0, -5.79, 15.31], [0.0, -3.86, 16.76], [-1.67, -6.75, 16.76], [1.67, -4.82, 17.47], [0.0, -7.72, 17.47], [0.0, -3.86, 19.48], [1.67, -4.82, 19.48], [-1.67, -6.75, 19.48], [0.0, -7.72, 19.48], [1.67, -4.82, 21.49], [0.0, -7.72, 21.49], [0.0, -3.86, 22.2], [-1.67, -6.75, 22.2], [3.34, -5.79, 23.65], [0.0, -5.79, 23.65], [1.67, -4.82, 25.11], [0.0, -7.72, 25.11], [0.0, -3.86, 25.82], [-1.67, -6.75, 25.82], [1.68, -4.82, 27.68], [0.01, -3.87, 27.78], [-0.0, -7.71, 27.99], [-1.68, -6.76, 27.87], [0.16, -3.9, 29.77], [-1.8, -6.83, 30.01], [1.6, -4.87, 30.64], [0.06, -7.64, 30.53], [0.03, -5.77, 31.79], [-3.22, -5.72, 7.31], [0.09, -1.88, 8.36], [-1.76, -4.87, 8.56], [-1.77, -1.02, 8.96], [-3.25, -3.8, 9.21], [-0.01, -1.94, 11.08], [-1.67, -0.97, 11.08], [-1.67, -4.82, 11.12], [-3.35, -3.87, 11.17], [-1.67, -0.96, 13.14], [-3.34, -3.86, 13.14], [0.0, -1.93, 13.85], [-1.67, -4.82, 13.85], [1.67, -2.89, 15.31], [-1.67, -2.89, 15.31], [-1.67, -0.96, 16.76], [-3.34, -3.86, 16.76], [0.0, -1.93, 17.47], [-1.67, -4.82, 17.47], [-1.67, -0.96, 19.48], [0.0, -1.93, 19.48], [-3.34, -3.86, 19.48], [-1.67, -4.82, 19.48], [0.0, -1.93, 21.49], [-1.67, -4.82, 21.49], [-1.67, -0.96, 22.2], [-3.34, -3.86, 22.2], [1.67, -2.89, 23.65], [-1.67, -2.89, 23.65], [0.0, -1.93, 25.11], [-1.67, -4.82, 25.11], [-1.67, -0.96, 25.82], [-3.34, -3.86, 25.82], [0.02, -1.94, 27.99], [5.0, -12.55, 27.81], [-1.66, -4.83, 27.99], [-3.33, -3.85, 27.87], [-1.61, -0.97, 29.79], [-3.39, -3.92, 30.02], [-0.05, -2.0, 30.26], [-1.57, -4.81, 30.53], [-1.38, -2.94, 31.7], [1.79, -14.4, 7.31], [5.11, -10.56, 8.36], [3.25, -13.56, 8.56], [3.25, -9.71, 8.96], [1.77, -12.49, 9.21], [5.0, -10.62, 11.08], [3.34, -9.65, 11.08], [-3.34, -1.93, 11.12], [1.66, -12.55, 11.17], [3.34, -9.65, 13.14], [1.67, -12.54, 13.14], [5.01, -10.61, 13.85], [3.34, -13.51, 13.85], [0.0, 0.0, 15.31], [3.34, -11.58, 15.31], [3.34, -9.65, 16.76], [1.67, -12.54, 16.76], [5.01, -10.61, 17.47], [3.34, -13.51, 17.47], [3.34, -9.65, 19.48], [5.01, -10.61, 19.48], [1.67, -12.54, 19.48], [3.34, -13.51, 19.48], [5.01, -10.61, 21.49], [3.34, -13.51, 21.49], [3.34, -9.65, 22.2], [1.67, -12.54, 22.2], [0.0, 0.0, 23.65], [3.34, -11.58, 23.65], [5.01, -10.61, 25.11], [3.34, -13.51, 25.11], [3.34, -9.65, 25.82], [1.67, -12.54, 25.82], [5.01, -10.62, 27.82], [3.33, -9.66, 27.81], [-3.33, -1.95, 27.71], [1.69, -12.53, 27.85], [3.37, -9.59, 29.79], [1.64, -12.56, 29.84], [4.97, -10.64, 30.35], [-3.29, -1.98, 30.79], [3.4, -11.55, 31.67], [-0.09, -5.84, 46.47], [2.18, -6.87, 45.46], [0.15, -3.36, 45.45], [-1.8, -2.88, 45.0], [1.62, -8.8, 45.0], [3.39, -8.98, 43.93], [-1.06, -1.26, 43.93], [1.16, -5.12, 43.8], [3.5, -6.26, 43.04], [1.34, -2.53, 43.03], [5.76, -10.18, 43.39], [-0.56, -2.13, 42.19], [2.89, -8.11, 42.2], [2.22, -9.85, 41.2], [-2.4, -1.84, 41.19], [-0.09, -5.84, 41.33], [2.23, -6.95, 40.46], [0.1, -3.29, 40.46], [4.51, -10.91, 40.36], [-1.76, -2.95, 39.52], [1.58, -8.74, 39.52], [3.44, -9.08, 38.59], [-1.11, -1.16, 38.58], [1.16, -5.12, 38.7], [3.43, -6.17, 37.83], [1.39, -2.63, 37.82], [0.86, -13.01, 37.87], [-0.45, -2.37, 36.81], [2.74, -7.89, 36.81], [2.14, -9.74, 36.04], [-2.35, -1.96, 36.04], [-0.07, -5.83, 35.47], [2.32, -7.04, 35.01], [0.08, -3.16, 35.0], [4.48, -10.92, 36.01], [-4.2, -4.42, 33.94], [-0.91, -10.11, 33.94], [3.71, -9.26, 33.79], [-1.15, -0.84, 33.79], [5.7, -10.22, 32.21], [2.41, -4.39, 46.47], [-0.33, -8.32, 45.46], [-2.36, -4.81, 45.45], [0.71, -1.44, 45.0], [4.12, -7.35, 45.0], [0.88, -10.42, 43.93], [-3.57, -2.71, 43.93], [-1.34, -6.57, 43.8], [0.99, -7.71, 43.04], [-1.17, -3.98, 43.03], [3.25, -11.63, 43.39], [-3.07, -3.58, 42.19], [0.38, -9.55, 42.2], [4.73, -8.4, 41.2], [0.11, -0.4, 41.19], [2.42, -4.4, 41.33], [-0.28, -8.4, 40.46], [-2.41, -4.74, 40.46], [2.0, -12.36, 40.36], [0.74, -1.5, 39.52], [4.09, -7.29, 39.52], [0.94, -10.52, 38.59], [-3.62, -2.61, 38.58], [-1.35, -6.57, 38.7], [0.93, -7.6, 37.84], [-1.1, -4.08, 37.84], [3.13, -11.7, 37.88], [-2.91, -3.83, 36.82], [0.24, -9.29, 36.82], [-0.37, -11.15, 36.09], [-4.82, -3.43, 36.09], [-2.55, -7.26, 35.61], [-0.2, -8.5, 34.98], [-2.44, -4.61, 34.98], [1.17, -12.84, 34.72], [-1.74, -2.86, 34.09], [1.67, -8.77, 34.09], [0.99, -10.6, 33.37], [-3.67, -2.53, 33.37], [3.13, -11.7, 34.27]], "largest_force_eV_per_A": 0.064}, "notes_on_the_results": {"warnings": ["Alone, the slab of ScAl₃C₃ has states deep in its gap, as a face that isn't fully reconstructed does. Its bare levels, the dipole and the work may therefore be far from a real surface's, and so may the line-up where the crystals hardly bond.", "The Fermi level has reached r²SCAN's own valence band, whose carriers hold it back, so the barriers are less sure. The edges are read just behind the relaxed atoms.", "A negative barrier's size isn't reliable, since the edges were corrected after the charge had settled, and the k-mesh misses the band's extremum. It means that there is little or no barrier, and that the other is about the gap.", "The joined cell has rearranged, moving an atom of Ga in Mo₂GaC by 1.9 Å, and another search could end elsewhere."]}, "run_times": ["structure search with the learned potential PET-MAD and D3 (248 atoms): 665 s on 16 vCPUs (AMD EPYC).", "r²SCAN+rVV10 potentials and edges of a bulk crystal in our DFT code (14 atoms): 11 s on 16 vCPUs (Intel Xeon).", "HSE06 band edges of a bulk crystal in our DFT code (14 atoms): 7 s on 16 vCPUs (AMD EPYC).", "r²SCAN+rVV10 relaxation of a slab in our DFT code, 2 runs (80 to 248 atoms): 328 to 3,326 s each on 16 vCPUs (Intel Xeon).", "r²SCAN+rVV10 single point of a slab in our DFT code (248 atoms): 625 s on 60 vCPUs (Intel Xeon).", "r²SCAN+rVV10 relaxation of a slab in our DFT code (168 atoms): 1,339 s on 16 vCPUs (Intel Xeon).", "r²SCAN+rVV10 single point of a slab in our DFT code (168 atoms): 1,285 s on 16 vCPUs (Intel Xeon).", "r²SCAN+rVV10 single point of a slab in our DFT code (80 atoms): 144 s on 16 vCPUs (Intel Xeon)."]}